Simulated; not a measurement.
{"formula": "Ta4VRu3", "space_group": "P4/mmm", "property": "orbital make-up of the electronic states", "method": {"name": "r²SCAN, with Löwdin's projections of the states", "program": "our DFT code", "known_error": "In our tests on 61 crystals, our DFT code and VASP agreed within 0.05 eV on a centre and 1 point on a share nine times in ten, but another choice of orbitals often changes a share by 10 to 60% of itself, and typically moves a centre by 0.1 eV, or by 0.3 for an early metal's d and 0.7 for a metal's p."}, "notes": ["Our DFT code projects the states on free atoms' orbitals, made orthogonal by Löwdin's method, and our own script averages over energy, so counts and shares are approximate.", "A shell's centre is the mean energy of the middle 80% of its filled states, over all its element's atoms, and its marks are the means around their 10% and 90% points. Its count includes its share of the bonds, so a formally empty shell has one too.", "Energies are from the Fermi level, and states are counted down to −12 eV, or −17 for Ta 5d and V 3d. A shell may have gaps between its marks, so its centre is a mean and needn't be a level. Weight in a distant band can pull a mark far out, and the centre too.", "Densities of states are of both spins, and are converged to about 5%, except beside narrow peaks and in dips. Those at the Fermi level are averaged over about 0.1 eV, so beside a steep edge they take in its tail.", "The rest of the states lies in shells that aren't named, such as most elements' outer s, or in no orbital, as between the atoms. Most metals' empty p shells aren't projected on, so their neighbours' counts and shares take in part of that weight.", "These states are calculated without spin–orbit coupling, which would split Ta 5d."], "caution": "The crystal's structure or ground state is in some doubt; see the notes after the results.", "values": {"filled_shells": {"Ta 5d": {"electrons_per_atom": 3.8, "centre_eV": -3.29, "lower_mark_eV": -5.5, "upper_mark_eV": -1.1}, "V 3d": {"electrons_per_atom": 4.1, "centre_eV": -1.6, "lower_mark_eV": -4.2, "upper_mark_eV": -0.5}, "Ru 4d": {"electrons_per_atom": 7.3, "centre_eV": -3.74, "lower_mark_eV": -5.4, "upper_mark_eV": -1.9}}, "states_at_the_fermi_level_per_eV_per_atom": 0.5, "mean_states_per_eV_per_atom_in_ranges_from_the_fermi_level": {"−1.5 to 0 eV": 0.62, "−0.3 to 0 eV": 0.37, "0 to 0.3 eV": 0.8, "0 to 1.5 eV": 1.21}, "shares_at_the_fermi_level_percent": {"Ta 5d": 42, "Ru 4d": 36, "V 3d": 12, "the rest": 10}, "states_at_the_fermi_level_per_eV_per_atom_of_its_element": {"Ta 5d": 0.42, "V 3d": 0.49, "Ru 4d": 0.48}}, "structure": {"cell": {"a": 4.445, "c": 6.307}, "sites": [["Ta", "4i", 0, 0.5, 0.2447], ["V", "1a", 0, 0, 0], ["Ru", "1b", 0, 0, 0.5], ["Ru", "1c", 0.5, 0.5, 0], ["Ru", "1d", 0.5, 0.5, 0.5]], "relaxed_in": "r²SCAN", "starting_structure": "a guess, made by putting other elements into another crystal's structure, and relaxing or resizing it with learned potentials"}, "ground_state": {"method": "r²SCAN", "program": "our DFT code", "energy_above_hull_meV_per_atom": 5, "magnetic_order": "none"}, "notes_on_the_results": {"notes": ["Within 1.5 eV of the Fermi level the density of states, per eV and atom and averaged over about 0.1 eV, is highest (1.53) at +0.75 eV. Within 1.5 eV of the Fermi level it is lowest (0.32) at −0.25 eV.", "The remaining notes are on the crystal's structure and ground state.", "Learned potentials relaxed some other structures of this formula and put them higher, and DFT didn't calculate them, so one may still be lower."]}, "run_times": {"this_property": ["Our DFT code, r²SCAN single point with density of states (8 atoms, 384 k-points, 2,475-point k-mesh for the density of states): 16 s on 16 vCPUs (AMD EPYC)."]}}